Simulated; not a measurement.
{"series": "Adsorption of the compounds MCl4 on bare β-Ga₂O₃(010)", "what_changes": "the central atom M", "about": "These values are gathered from the members' own records, and the series may have further members that aren't given here. A pair of members is compared in the methods that have both. The methods disagree on it if two put it in opposite orders, each by more than any stated margin, and it's otherwise too close to tell if one is within that margin. Signs are counted likewise. A percentage is null where the mean size is within the margin. Agreement between methods doesn't show that they're right.", "quantities": [{"quantity": "adsorption energy, in eV", "methods_and_checks": ["Plane-wave PAW DFT, with one adsorbate in a periodic slab's cell. A learned potential proposed the poses, r²SCAN+rVV10 relaxed the best, and the other functionals took its lowest structure, which they relaxed again on metals and left as it was elsewhere, so another form may be lower in them. Each value is for the lowest structure found in which the adsorbate stays whole, counted from the clean slab and the free adsorbate, and is negative for binding. A member that reacted in every start, or in effect in its lowest structure, is missing. Reactions weren't searched for and no barrier was calculated, so a member with no remark on a lower product may be only metastable too. Members can also differ in their cell, as each one's coverage shows, and unlike surfaces in their slab's thickness and in how fully they're ended."], "members": [{"member": "SiCl4", "note": "0.7 per nm²; Si bonded to the surface's O at 1.80 Å; counted from a metastable form of the clean slab; the search also met a lower product of a reaction, at -5.22 eV in r²SCAN+rVV10; its class is unchecked against measurements", "r²SCAN+rVV10": -2.14, "rev-vdW-DF2": -1.81, "RPBE-D3": -1.36, "HSE06-D3": -2.28, "ωB97M-V": -2.26}, {"member": "TiCl4", "note": "0.7 per nm²; Ti bonded to the surface's O at 1.93 Å, with 2 Ti–Cl bonds much stretched, with 1 Ga–O bond of the slab opened; counted from a metastable form of the clean slab; its class is unchecked against measurements; its own record has a doubt", "r²SCAN+rVV10": -3.4, "rev-vdW-DF2": -2.91, "RPBE-D3": -2.73, "HSE06-D3": -3.58, "ωB97M-V": -3.47}, {"member": "ZrCl4", "note": "0.7 per nm²; Zr bonded to the surface's O at 2.08 Å, with 1 Ga–O bond of the slab opened; counted from a metastable form of the clean slab; the search also met a lower product of a reaction, at -4.47 eV in r²SCAN+rVV10; its class is unchecked against measurements", "r²SCAN+rVV10": -3.87, "rev-vdW-DF2": -3.36, "RPBE-D3": -3.05, "HSE06-D3": -4.05, "ωB97M-V": -4.01}, {"member": "HfCl4", "note": "0.7 per nm²; Hf bonded to the surface's O at 2.06 Å, with 1 Ga–O bond of the slab opened; counted from a metastable form of the clean slab; the search also met a lower product of a reaction, at -4.47 eV in r²SCAN+rVV10; its class is unchecked against measurements", "r²SCAN+rVV10": -3.89, "rev-vdW-DF2": -3.36, "RPBE-D3": -2.99, "HSE06-D3": -4.04, "ωB97M-V": -4.02}], "agreement": {"margin": 0.05, "all methods": {"on_each_member's_sign": {"agree": 4, "disagree": 0}, "on_each_pair's_order": {"agree": 5, "disagree": 0, "too_close_to_tell": 1}}, "rev-vdW-DF2 against r²SCAN+rVV10": {"on_each_member's_sign": {"agree": 4, "disagree": 0}, "on_each_pair's_order": {"agree": 5, "disagree": 0, "too_close_to_tell": 1}, "mean_difference": 0.465, "mean_absolute_difference_as_percent_of_the_mean_size": 14.0, "mean_absolute_difference_in_changes_between_members_as_percent_of_their_mean_size": 10.8}, "RPBE-D3 against r²SCAN+rVV10": {"on_each_member's_sign": {"agree": 4, "disagree": 0}, "on_each_pair's_order": {"agree": 5, "disagree": 0, "too_close_to_tell": 1}, "mean_difference": 0.792, "mean_absolute_difference_as_percent_of_the_mean_size": 23.8, "mean_absolute_difference_in_changes_between_members_as_percent_of_their_mean_size": 12.8}, "HSE06-D3 against r²SCAN+rVV10": {"on_each_member's_sign": {"agree": 4, "disagree": 0}, "on_each_pair's_order": {"agree": 5, "disagree": 0, "too_close_to_tell": 1}, "mean_difference": -0.162, "mean_absolute_difference_as_percent_of_the_mean_size": 4.9, "mean_absolute_difference_in_changes_between_members_as_percent_of_their_mean_size": 2.6}, "ωB97M-V against r²SCAN+rVV10": {"on_each_member's_sign": {"agree": 4, "disagree": 0}, "on_each_pair's_order": {"agree": 5, "disagree": 0, "too_close_to_tell": 1}, "mean_difference": -0.115, "mean_absolute_difference_as_percent_of_the_mean_size": 3.5, "mean_absolute_difference_in_changes_between_members_as_percent_of_their_mean_size": 3.8}}}]}